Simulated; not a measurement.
{"reaction": "Rh(EtCp) + N2O → RhO(EtCp) + N2", "what": "Oxidation in the gas: N2O gives its O to the metal.", "abbreviations": {"EtCp": "ethylcyclopentadienyl, C7H9"}, "about": "One reaction of two uncharged molecules in the gas. The first is a precursor for atomic layer or chemical vapour deposition, a fragment of one or the product of its earlier exchanges, and the other a co-reactant, etchant, by-product or radical that it may meet. Such reactions run where doses overlap, and are only analogues of those on a surface. The reaction was listed by rule, so the same pair may react faster in another way, and its molecules may never have been made. Each is taken as a monomer, though some, such as BH3 and many of Al's, dimerise. Formulas show which atoms are joined, and no multiple bonds.", "method": {"program": "PySCF 2.15.1, in Gaussian basis sets with density fitting. Elements beyond Kr have scalar-relativistic core potentials, and lighter ones no relativity.", "search": "The learned potential OrbMol-v2 searched each molecule's shapes, conformers and spins. It sought the path from random guesses with the bonds half made, and by drawing the free molecules together, and followed each saddle down on both sides. Isomers of one complex are taken to interconvert freely.", "structures": "The lowest few forms of each molecule and the lowest path's saddles were relaxed in ωB97X-D3(BJ), in def2-TZVP with def2-SVP on C and H. So were that path's intermediates, and the reactants' complex and the deepest one where the potential binds them by over 34 kJ/mol, in one whole spin. That functional also gave the harmonic vibrations (by finite differences), the dipoles, the Mayer bond orders and the Hirshfeld charges, whose free atoms are spherical, spin-restricted Hartree–Fock ones.", "energies": "Single points on those structures in def2-TZVPD, with no counterpoise correction. ωB97M-V is the main method, and each molecule has the spin that is lowest in it. Open shells are unrestricted, and so is a singlet saddle, pair's complex or molecule with a partly filled d shell, where ωB97X-D3(BJ) finds that lower. Those states were tested for stability only in that functional, from which the others start. The d⁰ molecules of Cr, Ru and Os were tested too, unless a doubt says otherwise, but are taken as open shells only where all four functionals prefer that by 8 kJ/mol or more, since exact exchange favours it. Other singlet molecules are restricted and untested. r²SCAN has no exact exchange, and usually puts barriers too low. Spin–orbit coupling is left out, but for the levels of free O, OH and halogen atoms, which are from separate first-order PBE0 runs in our DFT code.", "CCSD(T)": "On restricted Hartree–Fock orbitals with a frozen core, in def2-TZVPP, plus MP2's change on going to def2-QZVPP. It isn't extrapolated to a complete basis. Transition metals' outer s and p shells, and the d shells of Ga to Br and In to I, are correlated in these valence bases with no counterpoise correction, which overbinds their saddles and complexes (by up to 26 kJ/mol, or 39%, in a few tests in MP2).", "thermal_terms": "Ideal gases at 1 bar, of rigid rotors with unscaled harmonic vibrations, each in one conformer. The entropy of modes under about 100 cm⁻¹ is damped by Grimme's formula. All the methods share these terms.", "rates": "Transition-state theory from the free reactants over each saddle, with Eckart's tunnelling. That is in series with their meeting, as hard spheres 5 Å across, and with the products' parting, by detailed balance with such a meeting (or for a single product, with its falling apart at kT/h). They're forward rates, in the limit of high pressure, with any complex in a steady state. An error of 10 kJ/mol changes one eightfold at 300 °C. The shared entropies' error can be tenfold too, and isn't in the spread."}, "known_errors": ["Against measurements on small molecules, ωB97M-V missed three of our five marks. Its reaction enthalpies are off by 7 kJ/mol on average (8%) in 27 cases with no transition metal, which passed, and by 20 (24%) in 14 with one, which missed. Its 16 rates of abstraction are off threefold on average, which passed. Its 12 other rates are off twentyfold, and their changes between like cases by 106%, which missed. The worst are its only two of transition metals: Ti(NMe2)4 with NH3 is ten million times too slow, for no known reason, and Fe(CO)4 with H2, which changes spin, 20,000 times too fast. Its 20 activation energies are off by 7 kJ/mol (42%), which missed. In that order CCSD(T), which lacks that Ti case, is off by 6%, 16%, elevenfold, eightfold and 21%. Four more cases have no calculated rate. Nearly all the rates are of silanes and germanes, and none is of Mo, W, Ru, Rh or Ir, nor of an exchange between centres, a silylation, an addition to an oxo or a transfer of O.", "In 47 random cases with a rate, most of them small, a separate search from other random starts gave one over ten times higher in 1 (2%), by 300,000 times, and over ten times lower in 2.", "DFT refines only the potential's lowest saddle for a stage, unless that fails. "], "molecules": {"Rh(EtCp)": {"spin": "triplet", "other_spins_over_it_kJ_mol": {"singlet, as one determinant that mixes spins (⟨S²⟩ is 1.00 in ωB97M-V), so the pure spin's gap can be twice this": {"ωB97M-V": 26.9, "PW6B95-D3(BJ)": 24.5, "PBE0-D3(BJ)": 25.5, "r²SCAN-D4": 23.7}}, "charges_e": ["Rh +0.23"], "dipole_D": 1.5, "symmetry_number": 1}, "N2O": {"spin": "singlet", "reacting_bonds": ["N–O 1.18 Å, order 1.74"], "charges_e": ["N +0.22"], "dipole_D": 0.16, "symmetry_number": 1}, "RhO(EtCp)": {"spin": "singlet", "reacting_bonds": ["Rh–O 1.71 Å, order 1.68"], "charges_e": ["Rh +0.37"], "dipole_D": 5.11, "symmetry_number": 1}, "N2": {"spin": "singlet", "dipole_D": 0.0, "symmetry_number": 2}}, "reaction_enthalpy_at_298_K_kJ_mol": {"ωB97M-V": -261.1, "PW6B95-D3(BJ)": -254.6, "PBE0-D3(BJ)": -240.2, "r²SCAN-D4": -291.0, "CCSD(T)": -338.6, "range": "98.4 kJ/mol, 36% of their mean size", "signs": "agree"}, "of_which_zero_point_kJ_mol": -2.2, "reaction_entropy_at_298_K_J_mol_K": -20.0, "ωB97M-V_reaction_free_energy_at_1_bar_kJ_mol": {"100 °C": -253.4, "200 °C": -251.1, "300 °C": -248.8, "400 °C": -246.4}, "paths": [{"whole_spin": "singlet", "tries": 672, "path": "The lowest that one search found. A lower one may exist.", "another_search": "Those tries were in two searches, and the other's path is 0.0 powers of ten slower at 300 °C in ωB97M-V.", "stages": [{"saddle_between": "the reactants' complex and an intermediate with both the old and the new bonds, by descents in DFT", "imaginary_mode_cm-1": "83i", "enthalpy_over_the_free_reactants_at_298_K_kJ_mol": {"ωB97M-V": 20.8, "PW6B95-D3(BJ)": 9.6, "PBE0-D3(BJ)": -0.5, "r²SCAN-D4": -33.6, "range": "54.4 kJ/mol, 337% of their mean size", "signs": "differ"}, "of_which_zero_point_kJ_mol": 0.2, "entropy_at_298_K_J_mol_K": -170.5, "parting": ["N–O 1.24 Å, order 1.51"], "forming": ["Rh–O 3.15 Å, order 0.09"], "other_bonds_between_the_two": ["Rh–N 2.02 Å, order 0.56"], "charge_on_the_first_reactants_atoms_e": 0.44, "spin_on_them": -0.73, "structure_Å": "Rh 0.00 0.00 0.00; C -2.22 1.90 1.80; H -2.01 2.64 1.00; H -1.25 1.60 2.24; H -2.79 2.42 2.58; C -2.98 0.69 1.26; H -3.17 -0.02 2.08; H -3.96 1.00 0.87; C -2.23 -0.03 0.17; C -1.70 -1.34 0.23; H -1.79 -2.04 1.06; C -0.97 -1.57 -1.01; H -0.45 -2.50 -1.27; C -1.16 -0.44 -1.87; H -0.77 -0.33 -2.88; C -1.85 0.53 -1.11; H -2.10 1.54 -1.45; N 1.57 -0.83 0.97; N 1.89 -0.28 1.98; O 1.41 0.55 2.76"}]}, {"whole_spin": "triplet", "tries": 816, "path": "The lowest found. A lower one may exist.", "stages": [{"saddle_between": "the reactants' complex and the products' complex, by descents on the potential, whose saddle is like this one", "imaginary_mode_cm-1": "614i", "enthalpy_over_the_free_reactants_at_298_K_kJ_mol": {"ωB97M-V": -40.6, "PW6B95-D3(BJ)": -34.5, "PBE0-D3(BJ)": -33.4, "r²SCAN-D4": -80.4, "range": "47.0 kJ/mol, 100% of their mean size", "signs": "agree"}, "of_which_zero_point_kJ_mol": -5.0, "entropy_at_298_K_J_mol_K": -153.3, "parting": ["N–O 1.55 Å, order 0.74"], "forming": ["Rh–O 1.99 Å, order 0.60"], "other_bonds_between_the_two": ["Rh–N 2.26 Å, order 0.34"], "charge_on_the_first_reactants_atoms_e": 0.34, "spin_on_them": 1.02, "structure_Å": "Rh 0.00 0.00 0.00; C -2.26 0.29 2.83; H -2.78 0.86 3.61; H -1.18 0.52 2.90; H -2.39 -0.78 3.06; C -2.80 0.65 1.45; H -2.70 1.73 1.28; H -3.88 0.42 1.40; C -2.12 -0.07 0.32; C -1.91 0.46 -1.01; H -2.18 1.46 -1.33; C -1.23 -0.52 -1.76; H -0.87 -0.42 -2.79; C -1.06 -1.69 -0.94; H -0.56 -2.61 -1.24; C -1.66 -1.44 0.32; H -1.71 -2.13 1.16; N 2.25 0.10 -0.08; N 2.22 0.83 0.80; O 0.82 1.20 1.36"}], "lowest_complexes_found": [{"what": "the products' complex", "enthalpy_over_the_free_reactants_at_298_K_kJ_mol": {"ωB97M-V": -236.1, "PW6B95-D3(BJ)": -233.9, "PBE0-D3(BJ)": -230.2, "r²SCAN-D4": -285.0, "range": "54.8 kJ/mol, 22% of their mean size", "signs": "agree"}, "entropy_at_298_K_J_mol_K": -145.5, "parting": ["N–O 3.64 Å, order 0.00"], "forming": ["Rh–O 1.80 Å, order 1.29"], "other_bonds_between_the_two": ["Rh–N 2.05 Å, order 0.41"], "charge_on_the_first_reactants_atoms_e": 0.28, "spin_on_them": 1.02}, {"what": "the reactants' complex", "enthalpy_over_the_free_reactants_at_298_K_kJ_mol": {"ωB97M-V": -60.8, "PW6B95-D3(BJ)": -73.9, "PBE0-D3(BJ)": -83.4, "r²SCAN-D4": -108.7, "range": "47.9 kJ/mol, 59% of their mean size", "signs": "agree"}, "entropy_at_298_K_J_mol_K": -140.4, "parting": ["N–O 1.18 Å, order 1.83"], "forming": ["Rh–O 4.34 Å, order 0.03"], "other_bonds_between_the_two": ["Rh–N 2.05 Å, order 0.26"], "charge_on_the_first_reactants_atoms_e": -0.02, "spin_on_them": 1.88}]}], "rates": {"whole_spin": "triplet", "°C": [100, 200, 300, 400], "log10_rate_constant_cm3_per_molecule_and_s": {"ωB97M-V": [-9.5, -10.0, -10.5, -11.0], "PW6B95-D3(BJ)": [-9.9, -10.6, -11.1, -11.4], "PBE0-D3(BJ)": [-10.0, -10.7, -11.2, -11.5], "r²SCAN-D4": [-9.4, -9.4, -9.3, -9.3], "range": [0.6, 1.3, 1.9, 2.2]}, "ωB97M-V_log10_chance_per_collision": [-0.1, -0.6, -1.2, -1.7], "ωB97M-V_limited_at_300_°C_by": "a saddle", "ωB97M-V_tunnelling_factor_at_the_highest_saddle": [1.0, 1.0, 1.0, 1.0]}, "doubts": ["N2O's saddles are easily missed. In 49 such reactions of carbonyls, half as many tries again raised three rates (6%) by two to six powers of ten, so a far faster path may exist.", "Some of these results are doubtful; see the notes after them."], "notes_on_the_results": {"doubts": ["The singlet saddle mixes spins (⟨S²⟩ is 0.91 in ωB97M-V, for 0), so one determinant describes it poorly, and nothing was projected out.", "In DFT the singlet path stops at an intermediate, and the rest of the way wasn't followed, so a higher saddle may have been missed.", "The rate is the triplet path's, which the products in their lowest spins can reach only by a change of spin. That crossing wasn't calculated, and can make it far slower, unless they can first form in that spin at little cost.", "Its highest saddle lies below the free reactants in electronic energy, where transition-state theory overstates the rate. No barrier was sought on the way into the complex before it."]}, "run_times": ["search over shapes, conformers and spins, with the learned potential OrbMol-v2, 4 runs (2 to 18 atoms): 12 to 131 s each on 4 vCPUs (AMD EPYC, Intel Xeon).", "ωB97X-D3(BJ) relaxations and vibrations, and single points in four functionals, in PySCF (17 atoms): 2,721 s on 16 vCPUs (AMD EPYC).", "ωB97X-D3(BJ) relaxations and vibrations, and single points in four functionals, in PySCF, 2 runs (2 to 3 atoms): 9 to 39 s each on 4 vCPUs (AMD EPYC).", "ωB97X-D3(BJ) relaxations and vibrations, and single points in four functionals, in PySCF (18 atoms): 1,809 s on 8 vCPUs (AMD EPYC).", "search for a reaction's path, with the learned potential OrbMol-v2, 6 runs (20 atoms): 851 to 2,138 s each on 16 vCPUs (AMD EPYC, Intel Xeon).", "ωB97X-D3(BJ) saddle search and vibrations, and single points in four functionals, in PySCF, 3 runs (20 atoms): 4,191 to 24,410 s each on 8 vCPUs (AMD EPYC, Intel Xeon).", "ωB97X-D3(BJ) relaxation of a complex, its vibrations, and single points in four functionals, in PySCF, 2 runs (20 atoms): 3,582 to 3,827 s each on 8 vCPUs (AMD EPYC).", "CCSD(T) in a triple-zeta basis, and MP2 in that and a quadruple-zeta one, in PySCF, 2 runs (17 to 18 atoms): 4,488 to 18,105 s each on 32 vCPUs (AMD EPYC).", "CCSD(T) in a triple-zeta basis, and MP2 in that and a quadruple-zeta one, in PySCF, 2 runs (2 to 3 atoms): 11 to 19 s each on 4 vCPUs (AMD EPYC)."]}